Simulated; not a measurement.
{"formula": "HfNiC", "space_group": "P-62m", "property": "plasma frequency and Fermi velocity", "method": {"name": "r²SCAN", "program": "The DFT code and BoltzTraP2 26.3.1", "known_error": "In our tests on 28 metals, its plasma frequencies missed the measured ones by 13% in the median and were mostly too high, most of all in the magnets Fe and FeSn, at 1.7 and 2.6 times the measured."}, "notes": ["BoltzTraP2 interpolated the bands from 450 irreducible k-points. The sums over the Fermi surface are at 300 K, without spin–orbit coupling. The plasma frequency is Drude's, unscreened. All electrons are taken to have one mean free path λ, which isn't calculated. Correlations that make electrons heavier are left out."], "values": {"plasma_frequency_eV": 1.67, "rms_fermi_velocity_1e5_m_per_s": 3.36, "resistivity_times_mean_free_path_1e-16_ohm_m2": 66.1, "lowest_plasma_frequency_eV": 1.3, "highest_plasma_frequency_eV": 2.23, "resistivity_times_mean_free_path_along_best_axis_1e-16_ohm_m2": 43.1, "resistivity_times_mean_free_path_along_worst_axis_1e-16_ohm_m2": 90.3}, "structure": {"cell": {"a": 5.928, "c": 3.287}, "sites": [["Hf", "3f", 0.4015, 0, 0], ["Ni", "3g", 0.748, 0, 0.5], ["C", "1a", 0, 0, 0], ["C", "2d", "1/3", "2/3", 0.5]], "relaxed_in": "r²SCAN", "starting_structure": "a guess, made by putting other elements into a known structure and scaling its cell"}, "ground_state": {"method": "r²SCAN", "program": "dft", "energy_above_hull_meV_per_atom": 362, "magnetic_order": "none"}, "notes_on_the_results": {"notes": ["The plasma frequency is 1.30 eV in the ab plane and 2.23 along c, with a root mean square of 1.67. On their own k-mesh, these sums have 0.10 states per eV and atom at the Fermi level.", "The resistivity times λ is 90.3 × 10⁻¹⁶ Ω m² in the ab plane and 43.1 along c, with a harmonic mean of 66.1."]}, "run_times": {"this_property": ["r²SCAN single point with band energies, 2 runs (9 atoms, 588 k-points): 12 s (bands at 80 k-points) and 17 s (bands at 176 k-points) on 4 vCPUs (AMD EPYC).", "r²SCAN single point with band energies, 3 runs (9 atoms, 588 k-points): from 15 s (bands at 320 k-points) to 20 s (bands at 450 k-points) on 16 vCPUs (AMD EPYC), summing to 52 s.", "BoltzTraP2, band interpolation and Boltzmann transport, 3 runs (9 atoms, 6 bands): from 4 s (80 irreducible k-points) to 5 s (450 irreducible k-points) on 4 vCPUs (Intel Xeon), summing to 13 s.", "Together these used 17 vCPU-minutes."]}}